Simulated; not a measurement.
{"property": "segregation of a dopant, solute or vacancy to a planar fault", "host": "ZrN", "host_structure": "rock-salt", "fault": "coherent twin boundary through the cations on (1 1 1)", "guest": "Ru on a site of Zr", "series": ["Guests on sites of Zr at the coherent twin boundary through the cations on (1 1 1) in rock-salt ZrN"], "definition": "A segregation energy is that of the cell with the guest at a site, less that with it at the reference, 8.0 Å from the fault's middle. A negative one means that the fault binds the guest. The crystal is mirrored across the boundary.", "method": "r²SCAN, with plane waves and PAW, in a fixed periodic cell of 252 sites, in which the faults lie 19 Å apart and the guest 9.7 Å from its images. The learned potential PET-MAD, which knows no charge, relaxed 12 starts, with the guest or its neighbours pushed off each site. r²SCAN relaxed every atom, from each ideal site and from a form off it, keeping each start's symmetry. The plane waves faded out smoothly about a cutoff of 510 eV, with Gaussian smearing of 0.2 eV, and energies are taken to zero width. It was relaxed on 3×3×1 k-points, and its energy is on 8×8×2. The DFT code's search for lower electronic states ran on each final structure, on the coarser mesh, and included magnetic ones. PBEsol and RPBE repeated the main sites as single points on r²SCAN's structures, at 480 and 480 eV. The structures were scaled by 0.993 for PBEsol and 1.007 for RPBE, which brings the pure host to that functional's own volume. There is no spin–orbit coupling, and no vibration or temperature. Neighbours are listed out to 2.80 Å, or to 1.22 times the nearest one's distance if that is more. The guest was also pushed 0.3 Å and relaxed again, at the twin's own site along the normal and both ways in the plane, and at the farthest site along the normal.", "known_errors": "These segregation energies haven't been checked against measurements. Wider or longer cells, or denser k-meshes, moved the energies of ten substitutional solutes in nonmagnetic elemental metals by 0.005 eV (5%) on average, and at most by 0.02. Larger cells weren't tried in compounds. A search with three times the starts and no symmetry changed one of 13 cases drawn at random, none of them an interstitial, by over 0.01 eV. That was Ni in TiN, by 0.06, which can leave its site in several directions. A metal's expansion is an estimate, corrected by the finer mesh's stress and a guessed stiffness, and can differ by 0.05 Å from its relaxed structure's.", "doubts": ["Some of these results are doubtful; see the notes after them."], "segregation_energy_on_the_site_nearest_the_fault's_middle_eV": {"r2SCAN": -0.329, "PBEsol": -0.553, "RPBE": -0.435}, "agreement": "The methods agree on the sign. They span 0.224, or 51% of their mean size.", "sites": [{"height_ang": 0.0, "segregation_energy_eV": {"r2SCAN": -0.329, "PBEsol": -0.553, "RPBE": -0.435}, "r2SCAN": {"without_the_guest": {"neighbours_ang": "6 N at 2.339", "bader_charge_e": 1.74}, "neighbours_ang": "3 N at 2.126, 3 Zr at 2.669", "move_off_the_site_ang": 0.72, "bader_charge_e": -0.03, "segregation_on_the_coarser_mesh_eV": -0.377}}, {"height_ang": -2.68, "segregation_energy_eV": {"r2SCAN": 0.259, "PBEsol": -0.018, "RPBE": 0.329}, "r2SCAN": {"without_the_guest": {"neighbours_ang": "3 N at 2.266, 3 N at 2.285", "bader_charge_e": 2.06}, "neighbours_ang": "3 N at 2.238, 3 N at 2.290", "move_off_the_site_ang": 0.16, "bader_charge_e": 0.83, "segregation_on_the_coarser_mesh_eV": 0.286}}, {"height_ang": -5.34, "segregation_energy_eV": {"r2SCAN": -0.233}, "r2SCAN": {"without_the_guest": {"neighbours_ang": "3 N at 2.289, 3 N at 2.311", "bader_charge_e": 1.95}, "neighbours_ang": "3 N at 2.133, 3 Zr at 2.658", "move_off_the_site_ang": 0.74, "bader_charge_e": 0.05, "segregation_on_the_coarser_mesh_eV": -0.304}}, {"height_ang": -7.97, "role": "the reference", "stands_at_eV": 0.0, "r2SCAN": {"without_the_guest": {"neighbours_ang": "3 N at 2.286, 3 N at 2.297", "bader_charge_e": 1.98}, "neighbours_ang": "2 N at 2.066, 1 N at 2.273, 1 Zr at 2.580, 2 Zr at 2.719", "move_off_the_site_ang": 0.75, "bader_charge_e": 0.06}}], "change_in_the_fault's_energy_for_each_percent_of_those_sites_mJ_per_m2": {"about": "It's an estimate for dilute guests spread at random, with no segregation. One part sums the energies on the 3 atomic planes of Zr nearest the fault, and is uncertain by about 12.3, from the reference alone. The other is from the fault's own stress, as each per cent changes the lattice by +0.033%, taken as alike along all axes.", "r2SCAN": 5.1, "its_parts": {"from_the_sites": 3.3, "from_the_lattice": 1.8}}, "relaxation_volume_at_the_reference_from_the_cell's_pressure_r2SCAN_ang3": 2.4, "clean_fault_r2SCAN": {"energy_mJ_per_m2": 43.8, "expansion_along_the_normal_ang": 0.08, "volume_for_each_site_ang3": 12.1}, "perfect_crystal_r2SCAN": {"space_group": "Fm-3m (225)", "unstrained_cell_to_which_the_indices_refer": {"a_ang": 4.586, "b_ang": 4.586, "c_ang": 4.586, "alpha": 90.0, "beta": 90.0, "gamma": 90.0}, "bulk_modulus_at_fixed_shape_and_sites_GPa": 262}, "structures_r2SCAN": {"about": "The atoms are those nearest the guest, in Å from it, with z along the fault's normal.", "cell_ang": [[9.729, 0.0, 0.0], [-4.864, 8.425, 0.0], [0.0, 0.0, 37.212]], "at_a_height_of_0.0_ang": ["Ru 0.000 0.000 0.000", "N -1.744 -1.007 0.680", "N 0.000 2.014 0.680", "N 1.744 -1.007 0.680", "Zr 1.602 0.925 1.924", "Zr 0.000 -1.850 1.924", "Zr -1.602 0.925 1.924", "N -1.713 -0.989 -2.207", "N 0.000 1.977 -2.207", "N 1.713 -0.989 -2.207", "Zr 1.590 2.800 -0.739", "Zr -1.630 -2.777 -0.739", "Zr 3.220 -0.023 -0.739", "Zr 1.630 -2.777 -0.739", "Zr -3.220 -0.023 -0.739", "Zr -1.590 2.800 -0.739", "N 0.000 0.000 3.321", "N 3.230 1.865 0.681", "N 0.000 -3.729 0.681", "N -3.230 1.865 0.681", "Zr 1.585 0.915 -3.361", "Zr 0.000 -1.830 -3.361", "Zr -1.585 0.915 -3.361"], "at_the_reference": ["Ru 0.000 0.000 0.000", "N -1.776 -0.376 -0.985", "N 1.776 -0.376 -0.985", "N 0.000 -1.311 1.856", "Zr 0.000 -1.277 -2.242", "Zr -1.596 -2.161 0.425", "Zr 1.596 -2.161 0.425", "N 0.000 2.656 -0.918", "N 1.689 1.649 1.836", "N -1.689 1.649 1.836", "Zr 1.563 1.519 -2.159", "Zr -1.563 1.519 -2.159", "Zr 3.181 0.623 0.444", "Zr -3.181 0.623 0.444", "N 0.000 -3.198 -0.925", "Zr -1.595 -0.273 2.999", "Zr 1.595 -0.273 2.999", "N 0.000 0.593 -3.567", "Zr 1.592 3.381 0.437", "Zr -1.592 3.381 0.437", "N 3.240 -1.262 1.733", "N -3.240 -1.262 1.733", "Zr 0.000 2.477 3.021", "Zr 3.258 -1.280 -2.273", "Zr -3.258 -1.280 -2.273", "N 3.241 2.479 -0.900", "N -3.241 2.479 -0.900"]}, "notes_on_the_results": {"doubts": ["The two farthest sites differ by 0.233 eV, or 71% of the largest energy near the fault, so the reference is that uncertain.", "The guest lies 0.75 Å off its site at the reference, and not every direction was tried at each site. "]}, "run_times": ["r²SCAN relaxation of the perfect crystal, in the DFT code (2 atoms): 22 s on 8 vCPUs (AMD EPYC).", "a search of a boundary's structures on the learned potential PET-MAD (28 atoms): 44 s on 16 vCPUs (Intel Xeon).", "r²SCAN relaxation of a fault, with single points of it and of the perfect crystal, in the DFT code (28 atoms): 509 s on 16 vCPUs (AMD EPYC).", "a search of a guest's sites and forms on the learned potential PET-MAD (252 atoms): 79 s on 16 vCPUs (Intel Xeon).", "r²SCAN runs of the wide cell without a guest, in the DFT code, 2 runs (252 atoms): 458 to 936 s each on 16 vCPUs (AMD EPYC, Intel Xeon).", "r²SCAN relaxation and single point of a guest at one site, in the DFT code, 12 runs (252 atoms): 1,492 to 3,922 s each on 32 vCPUs (AMD EPYC, Intel Xeon).", "PBEsol search for the perfect crystal's volume, in the DFT code (2 atoms): 23 s on 8 vCPUs (Intel Xeon).", "PBEsol single points on r²SCAN's structures, in the DFT code, 3 runs (252 atoms): 35 to 49 s each on one H100.", "RPBE search for the perfect crystal's volume, in the DFT code (2 atoms): 23 s on 8 vCPUs (Intel Xeon).", "RPBE single points on r²SCAN's structures, in the DFT code (252 atoms): 51 s on one H100.", "RPBE single points on r²SCAN's structures, in the DFT code, 2 runs (252 atoms): 1,961 to 3,398 s each on 16 vCPUs (Intel Xeon, Intel Xeon Platinum 8259CL)."]}